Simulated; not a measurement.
{"series": "Wet etching by HF with H₃O⁺, with 3 further water molecules: MF₃–NHM(OH)₃", "what_changes": "the element M", "about": "These values are gathered from the members' own records, and the series may have further members that aren't given here. A pair of members is compared in the methods that have both. The methods disagree on it if two put it in opposite orders, each by more than any stated margin, and it's otherwise too close to tell if one is within that margin. Signs are counted likewise. A percentage is null where the mean size is within the margin. Agreement between methods doesn't show that they're right.", "quantities": [{"quantity": "the free-energy barrier at 25 °C, in kJ/mol, as the largest rise from the separate reactants, their complex or an intermediate", "methods_and_checks": ["Each cluster is a free molecule, whose name gives the bond that breaks after a dash, or as atoms 1 and 2 of its SMILES, and one step's rate isn't a film's etch rate. The functionals' values are def2-TZVPD single points by PySCF 2.15.1, in SMD water unless another continuum is named, on B3LYP-D4's structures, which a learned potential proposed, and with B3LYP-D4's vibrations. Any CCSD(T) is Psi4 1.11's DLPNO, with MP2's correction to the basis limit and ωB97M-V's solvation. The separate reactants are the cluster alone, and the etchant with its waters, each at 1 mol/L but for water, which is pure. Every method's barrier is along the path whose top is the lowest found by ωB97M-V, though it may start from a minimum beside that path, and every method's highest free energy is on that same path, which needn't be the lowest by the other methods. These calculations missed their check against measurements. ωB97M-V's barriers are 13 kJ/mol (17%) off on average for molecules in water, and order 49 of 53 clearly different pairs rightly, but its differences are about as far off as the measured ones are large. Against films' etch rates it's 27 kJ/mol (30%) off for Si, Ge and their compounds, and 44 (54%) too low for metals' oxides. It orders only 24 of 35 clear pairs of films rightly, and wrongly makes nitride faster than silica in dilute HF, and Ge slower than Si in H₂O₂.", "The etchant's parts start together, and the cost of bringing them together from a dilute bath is left out.", {"for": ["SnF₃–NHSn(OH)₃", "TiF₃–NHTi(OH)₃", "ZrF₃–NHZr(OH)₃", "HfF₃–NHHf(OH)₃"], "about": "A metal starts with at most four neighbours here, fewer than it has in many solids, and so may react far more easily than its film. Its levels include its uptake of water, which is taken to be fast, so they aren't like for like with a nonmetal's. It can take up only the case's own few waters, which it shares with any second metal, so it may still have too few."}], "members": [{"member": "SiF₃–NHSi(OH)₃", "note": "Associative. Its zero leaves out the coming together of HF and H₃O⁺ from a dilute bath, whose free energy is +21 kJ/mol by ωB97M-V at 1 mol/L, from three waters round each.", "ωB97M-V": 38.6, "PBE0-D3(BJ)": 38.7, "r²SCAN-D4": 33.7, "LC-ωPBE-D3(BJ)": 42.5, "ωB97M-V in C-PCM": 45.6}, {"member": "GeF₃–NHGe(OH)₃", "note": "Associative. Its zero leaves out the coming together of HF and H₃O⁺ from a dilute bath, whose free energy is +21 kJ/mol by ωB97M-V at 1 mol/L, from three waters round each. Its record lists a doubt.", "ωB97M-V": 50.9, "PBE0-D3(BJ)": 43.3, "r²SCAN-D4": 47.2, "LC-ωPBE-D3(BJ)": 48.1, "ωB97M-V in C-PCM": 42.9}, {"member": "SnF₃–NHSn(OH)₃", "note": "Binding first. Its zero leaves out the coming together of HF and H₃O⁺ from a dilute bath, whose free energy is +21 kJ/mol by ωB97M-V at 1 mol/L, from three waters round each.", "ωB97M-V": 88.1, "PBE0-D3(BJ)": 98.1, "r²SCAN-D4": 90.3, "LC-ωPBE-D3(BJ)": 97.7, "ωB97M-V in C-PCM": 74.0}, {"member": "TiF₃–NHTi(OH)₃", "note": "Binding first. Its zero leaves out the coming together of HF and H₃O⁺ from a dilute bath, whose free energy is +21 kJ/mol by ωB97M-V at 1 mol/L, from three waters round each.", "ωB97M-V": 45.8, "PBE0-D3(BJ)": 37.9, "r²SCAN-D4": 32.5, "LC-ωPBE-D3(BJ)": 49.7, "ωB97M-V in C-PCM": 34.7}, {"member": "ZrF₃–NHZr(OH)₃", "note": "Binding first. Its zero leaves out the coming together of HF and H₃O⁺ from a dilute bath, whose free energy is +21 kJ/mol by ωB97M-V at 1 mol/L, from three waters round each.", "ωB97M-V": 46.4, "PBE0-D3(BJ)": 53.6, "r²SCAN-D4": 46.2, "LC-ωPBE-D3(BJ)": 53.9, "ωB97M-V in C-PCM": 38.2}, {"member": "HfF₃–NHHf(OH)₃", "note": "Binding first. Its zero leaves out the coming together of HF and H₃O⁺ from a dilute bath, whose free energy is +21 kJ/mol by ωB97M-V at 1 mol/L, from three waters round each.", "ωB97M-V": 48.7, "PBE0-D3(BJ)": 54.6, "r²SCAN-D4": 45.7, "LC-ωPBE-D3(BJ)": 56.0, "ωB97M-V in C-PCM": 40.1}], "agreement": {"margin": 4.0, "all methods": {"on_each_member's_sign": {"agree": 6, "disagree": 0}, "on_each_pair's_order": {"agree": 5, "disagree": 4, "too_close_to_tell": 6}}, "PBE0-D3(BJ) against ωB97M-V": {"on_each_member's_sign": {"agree": 6, "disagree": 0}, "on_each_pair's_order": {"agree": 9, "disagree": 1, "too_close_to_tell": 5}, "mean_difference": 1.28, "mean_absolute_difference_as_percent_of_the_mean_size": 12.2, "mean_absolute_difference_in_changes_between_members_as_percent_of_their_mean_size": 52.7}, "r²SCAN-D4 against ωB97M-V": {"on_each_member's_sign": {"agree": 6, "disagree": 0}, "on_each_pair's_order": {"agree": 9, "disagree": 0, "too_close_to_tell": 6}, "mean_difference": -3.82, "mean_absolute_difference_as_percent_of_the_mean_size": 8.6, "mean_absolute_difference_in_changes_between_members_as_percent_of_their_mean_size": 34.8}, "LC-ωPBE-D3(BJ) against ωB97M-V": {"on_each_member's_sign": {"agree": 6, "disagree": 0}, "on_each_pair's_order": {"agree": 9, "disagree": 1, "too_close_to_tell": 5}, "mean_difference": 4.9, "mean_absolute_difference_as_percent_of_the_mean_size": 11.0, "mean_absolute_difference_in_changes_between_members_as_percent_of_their_mean_size": 28.7}, "ωB97M-V in C-PCM against ωB97M-V": {"on_each_member's_sign": {"agree": 6, "disagree": 0}, "on_each_pair's_order": {"agree": 7, "disagree": 3, "too_close_to_tell": 5}, "mean_difference": -7.17, "mean_absolute_difference_as_percent_of_the_mean_size": 17.9, "mean_absolute_difference_in_changes_between_members_as_percent_of_their_mean_size": 43.5}}}, {"quantity": "the path's highest free energy above the separate reactants at 25 °C, in kJ/mol", "methods_and_checks": ["Each cluster is a free molecule, whose name gives the bond that breaks after a dash, or as atoms 1 and 2 of its SMILES, and one step's rate isn't a film's etch rate. The functionals' values are def2-TZVPD single points by PySCF 2.15.1, in SMD water unless another continuum is named, on B3LYP-D4's structures, which a learned potential proposed, and with B3LYP-D4's vibrations. Any CCSD(T) is Psi4 1.11's DLPNO, with MP2's correction to the basis limit and ωB97M-V's solvation. The separate reactants are the cluster alone, and the etchant with its waters, each at 1 mol/L but for water, which is pure. Every method's barrier is along the path whose top is the lowest found by ωB97M-V, though it may start from a minimum beside that path, and every method's highest free energy is on that same path, which needn't be the lowest by the other methods. These calculations missed their check against measurements. ωB97M-V's barriers are 13 kJ/mol (17%) off on average for molecules in water, and order 49 of 53 clearly different pairs rightly, but its differences are about as far off as the measured ones are large. Against films' etch rates it's 27 kJ/mol (30%) off for Si, Ge and their compounds, and 44 (54%) too low for metals' oxides. It orders only 24 of 35 clear pairs of films rightly, and wrongly makes nitride faster than silica in dilute HF, and Ge slower than Si in H₂O₂.", "The etchant's parts start together, and the cost of bringing them together from a dilute bath is left out.", {"for": ["SnF₃–NHSn(OH)₃", "TiF₃–NHTi(OH)₃", "ZrF₃–NHZr(OH)₃", "HfF₃–NHHf(OH)₃"], "about": "A metal starts with at most four neighbours here, fewer than it has in many solids, and so may react far more easily than its film. Its levels include its uptake of water, which is taken to be fast, so they aren't like for like with a nonmetal's. It can take up only the case's own few waters, which it shares with any second metal, so it may still have too few."}], "members": [{"member": "SiF₃–NHSi(OH)₃", "ωB97M-V": 35.5, "PBE0-D3(BJ)": 38.7, "r²SCAN-D4": 33.7, "LC-ωPBE-D3(BJ)": 42.5, "ωB97M-V in C-PCM": 45.6}, {"member": "GeF₃–NHGe(OH)₃", "ωB97M-V": 30.5, "PBE0-D3(BJ)": 26.1, "r²SCAN-D4": 29.7, "LC-ωPBE-D3(BJ)": 34.5, "ωB97M-V in C-PCM": 42.9}, {"member": "SnF₃–NHSn(OH)₃", "ωB97M-V": -124.6, "PBE0-D3(BJ)": -89.8, "r²SCAN-D4": -129.6, "LC-ωPBE-D3(BJ)": -108.1, "ωB97M-V in C-PCM": -136.5}, {"member": "TiF₃–NHTi(OH)₃", "ωB97M-V": -78.9, "PBE0-D3(BJ)": -50.1, "r²SCAN-D4": -61.9, "LC-ωPBE-D3(BJ)": -74.5, "ωB97M-V in C-PCM": -78.1}, {"member": "ZrF₃–NHZr(OH)₃", "ωB97M-V": -178.5, "PBE0-D3(BJ)": -139.4, "r²SCAN-D4": -162.7, "LC-ωPBE-D3(BJ)": -174.4, "ωB97M-V in C-PCM": -208.6}, {"member": "HfF₃–NHHf(OH)₃", "ωB97M-V": -204.5, "PBE0-D3(BJ)": -162.9, "r²SCAN-D4": -186.3, "LC-ωPBE-D3(BJ)": -199.2, "ωB97M-V in C-PCM": -239.4}], "agreement": {"margin": 4.0, "all methods": {"on_each_member's_sign": {"agree": 6, "disagree": 0}, "on_each_pair's_order": {"agree": 14, "disagree": 0, "too_close_to_tell": 1}}, "PBE0-D3(BJ) against ωB97M-V": {"on_each_member's_sign": {"agree": 6, "disagree": 0}, "on_each_pair's_order": {"agree": 15, "disagree": 0}, "mean_difference": 23.8, "mean_absolute_difference_as_percent_of_the_mean_size": 23.3, "mean_absolute_difference_in_changes_between_members_as_percent_of_their_mean_size": 18.4}, "r²SCAN-D4 against ωB97M-V": {"on_each_member's_sign": {"agree": 6, "disagree": 0}, "on_each_pair's_order": {"agree": 14, "disagree": 0, "too_close_to_tell": 1}, "mean_difference": 7.23, "mean_absolute_difference_as_percent_of_the_mean_size": 9.0, "mean_absolute_difference_in_changes_between_members_as_percent_of_their_mean_size": 10.1}, "LC-ωPBE-D3(BJ) against ωB97M-V": {"on_each_member's_sign": {"agree": 6, "disagree": 0}, "on_each_pair's_order": {"agree": 15, "disagree": 0}, "mean_difference": 6.88, "mean_absolute_difference_as_percent_of_the_mean_size": 6.3, "mean_absolute_difference_in_changes_between_members_as_percent_of_their_mean_size": 3.9}, "ωB97M-V in C-PCM against ωB97M-V": {"on_each_member's_sign": {"agree": 6, "disagree": 0}, "on_each_pair's_order": {"agree": 14, "disagree": 0, "too_close_to_tell": 1}, "mean_difference": -8.93, "mean_absolute_difference_as_percent_of_the_mean_size": 15.4, "mean_absolute_difference_in_changes_between_members_as_percent_of_their_mean_size": 19.7}}}]}